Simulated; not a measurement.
{"formula": "Ra2YO3Cl", "space_group": "P4/nmm", "property": "effective masses", "method": {"name": "r²SCAN without spin–orbit coupling or phonons, as the bare bands' conductivity masses, averaged over each edge's carriers at 300 K", "program": "The DFT code and BoltzTraP2 26.3.1"}, "notes": ["A carrier's mass is the harmonic mean over directions.", "The distance to the next band is the least at one k-point, among the states within 0.1 eV of the edge.", "Values are capped at 50 mₑ. A heavier mass is only rough, and the interpolation's noise can make it far too light.", "The remaining notes are on the crystal's structure and ground state.", "Nearly all the compounds of Ra from which the hull is built are copies of like elements' compounds, so a missing competing phase is likelier than usual.", "The gap in r²SCAN is typically 20 to 30% too narrow, by our tests."], "caution": "Some of these results are doubtful; see the notes after them.", "values": {"electron_mass_mₑ": 0.5, "electron_masses_by_direction_mₑ": {"in the ab plane": 0.39, "along c": 1.3}, "electron_density_of_states_mass_mₑ": 0.62, "effective_density_of_conduction_states_at_300_K_per_cm3": 1.2e+19, "conduction_bottom_at": "Γ", "distance_to_the_next_conduction_band_eV": 0.0, "hole_mass_mₑ": 3.2, "hole_masses_by_direction_mₑ": {"in the ab plane": 2.1, "along c": "over 50"}, "hole_density_of_states_mass_mₑ": 7.0, "effective_density_of_valence_states_at_300_K_per_cm3": 4.6e+20, "valence_top_at": "M", "distance_to_the_next_valence_band_eV": 0.0}, "structure": {"origin_choice": 2, "cell": {"a": 4.453, "c": 15.28}, "sites": [["Ra", "2c", 0.25, 0.25, 0.0953], ["Ra", "2c", 0.25, 0.25, 0.3532], ["Y", "2c", 0.25, 0.25, 0.7822], ["O", "2c", 0.25, 0.25, 0.9225], ["O", "4f", 0.75, 0.25, 0.2395], ["Cl", "2c", 0.25, 0.25, 0.5773]], "relaxed_in": "r²SCAN", "starting_structure": "a guess, made by putting other elements into another crystal's structure, with its cell estimated from like compounds, by learned potentials and a fit to DFT's volumes"}, "ground_state": {"method": "r²SCAN", "program": "dft", "energy_above_hull_meV_per_atom": 0, "magnetic_order": "none"}, "notes_on_the_results": {"notes": ["Holes, whose edge lies at M: 2.14 mₑ in the ab plane and 1200 along c, with a harmonic mean of 3.21. Their density-of-states mass, with all bands and valleys, is 6.95 mₑ. Two bands meet at the edge, to within 5 meV."], "on_the_method": {"known_error": "We have no test on bands as narrow as its holes', whose masses depend strongly on the functional, and whose real carriers often hop as small polarons, while in our tests the electrons' masses of 12 semiconductors were 8% off HSE06's."}}, "run_times": {"this_property": ["r²SCAN single point with band energies, 2 runs (14 atoms, 32 k-points): 14 s (bands at 1 k-point) and 23 s (bands at 30 k-points) on 4 vCPUs (Intel Xeon).", "r²SCAN single point with band energies, 4 runs (14 atoms, 32 k-points): from 13 s (bands at 58 k-points) to 39 s (bands at 320 k-points) on 16 vCPUs (Intel Xeon), summing to 1.8 min.", "BoltzTraP2, band interpolation and Boltzmann transport (14 atoms, 10 bands, 190 irreducible k-points): 6 s on 4 vCPUs (AMD EPYC).", "Together these used 32 vCPU-minutes."]}}